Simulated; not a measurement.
{"property": "how strain changes a point defect's energies", "host": "β-Si3N4", "formula": "Si3N4", "defect": "Hg on a site of Si", "symbol": "Hg_Si", "method": "Plane-wave PAW DFT, in a supercell of 168 sites with one k-point away from Γ, Gaussian smearing of 0.01 eV and no symmetry, at 0 K and without vibrations, dispersion or spin–orbit coupling. Each charge starts from its own lowest site, structure and spin, which a search of many sites, rebonded shapes and random moves had found in r²SCAN and HSE06, without strain. HSE06 relaxed the atoms to 0.005 eV/Å without strain, and to 0.01 at each strain of the series. DD-r²SCAN and r²SCAN each moved the atoms again, without strain. Each method has its own lattice and elastic constants, and its cutoff's middle is 510 eV in HSE06, 570 eV in DD-r²SCAN and 570 eV in r²SCAN. DD-r²SCAN is a dielectric-dependent global hybrid on r²SCAN, whose 24.8% of exact exchange is the inverse of r²SCAN's optical permittivity. Each relaxed cell was searched for lower electronic states, with an open shell's net spin held. A strained one starts from the unstrained structure and magnetic order, so another form may come lower under strain. Dipoles come from the stress less the perfect supercell's, averaged over the defect's own symmetry. Charged formation energies have Kumagai and Oba's correction, with r²SCAN's static permittivity and its slope in the strain. Their dipoles take the band edge's own slope, in place of the program's estimated offset.", "known_error": "Against measurements, and as a share of their mean size, HSE06 missed the volumes of 12 dopants in Si, Ge, GaAs and diamond by 20% on average, the pressure shifts of 16 levels in Si, Ge, GaAs and InP by 19%, and the traceless dipoles of 6 defects in Si and diamond by 26%, with every clear sign right. Most of those levels' shifts are largely the band's own. No other host was checked, and so no oxide or nitride.", "definitions": "Strain and stress are positive in tension. The conventional cell's a lies along x and its b in the plane of x and y, and tensors are listed as xx, yy, zz, yz, xz and xy. The elastic dipole is minus the formation energy's slope in the strain, with the atoms' chemical potentials fixed. The relaxation volume is that energy's slope in the pressure, where 1 Å³ is 6.24 meV/GPa. It's the crystal's change of volume at a fixed number of sites. An atom's listed neighbours are only its nearest, and may leave out bonds that are over about a tenth longer. A charged defect's values depend on where its electrons go, and have the Fermi level tied to the valence band's top unless they name the conduction band. Where a strain splits either edge, dipoles and slopes take its mean, while the series takes the highest valence state and the lowest conduction one. Under biaxial strain the crystal is a film on the named plane with a free face, and under uniaxial stress a bar along the named direction with free sides, both by linear elasticity. Slopes are for the printed orientation under each equivalent plane or direction. The series takes at each sign the one that lowers the energy most, as if the defect could turn. Each charge is oriented and turned by itself, so the difference of two charges' printed slopes needn't be a level's. The values hold only for the printed form and its copies under the host's symmetry. Any form on an unlike site or along an unlike bond wasn't strained, though it can lie close in energy and have slopes of the other sign.", "notes": ["By the search it can also take the charge -4 and +1, at which it wasn't strained.", "All the methods share a supercell and k-point that needn't have the host's symmetry. Where an unpaired electron has nearly equal orbitals to choose from, that can pick one or turn the dipole.", "At a biaxial strain of +2% in HSE06, the charge -1 may have changed its form, as its energy is 89 meV lower than the stresses account for."], "host_crystal": {"space_group": "P6_3/m", "a_b_c_Å": {"HSE06": [7.598, 7.598, 2.903], "DD-r²SCAN": [7.566, 7.566, 2.892], "r²SCAN": [7.605, 7.605, 2.906]}, "volume_per_atom_Å3": {"HSE06": 10.36, "DD-r²SCAN": 10.24, "r²SCAN": 10.4}, "bulk_modulus_GPa": {"HSE06": 257, "DD-r²SCAN": 269, "r²SCAN": 254}, "elastic_constants_in_HSE06_GPa": {"C11": 439, "C12": 199, "C13": 116, "C33": 571, "C44": 109, "C66": 120}, "band_gap_eV": {"HSE06": 5.78, "DD-r²SCAN": 7.01, "r²SCAN": 4.99}, "gap_under_pressure_meV_per_GPa": {"HSE06": 13.8, "DD-r²SCAN": 14.1, "r²SCAN": 14.4}, "dipole_to_add_per_unit_charge_for_the_conduction_band_in_HSE06_eV": [-4.3, -4.3, 21.1, 0.0, 0.0, 0.0]}, "states": [{"charge": 0, "net_spin_μB": 2, "structure_in_HSE06": {"point_group_within_0.04_Å": "m", "in_words": "One Hg has 4 N at 2.03 to 2.16 Å, and lies 0.20 Å from a site of Si, which in the perfect crystal has 4 neighbours at a mean 1.73 Å. The host's other largest moves are N by 0.40 Å, N by 0.40 Å, N by 0.32 Å and N by 0.32 Å. The largest moments, in μB, are 0.63 on N, 0.46 on N and 0.16 on Hg.", "nearest_atoms_Å": ["Hg 0.00 0.00 0.00", "N -0.12 0.95 -1.79", "N -0.12 0.95 1.79", "N -1.53 -1.52 0.00", "N 1.60 -1.44 0.00"]}, "Bader_charges_and_volumes_in_HSE06": "Hg +0.92 e and 17.4 Å³; the perfect host's N -2.39 e and 15.7 Å³; the perfect host's Si +3.19 e and 3.2 Å³", "elastic_dipole_eV": {"HSE06": [18.1, 30.5, 27.9, 0.0, 0.0, -3.7], "DD-r²SCAN": [18.7, 32.3, 29.8, 0.0, 0.0, -4.1], "r²SCAN": [18.1, 30.8, 26.8, 0.0, 0.0, -3.2]}, "relaxation_volume_Å3": {"HSE06": 15.9, "DD-r²SCAN": 16.0, "r²SCAN": 15.9}, "slopes_of_the_formation_energy": {"meV_per_%_of_biaxial_strain": {"(0 0 1)": {"HSE06": -373, "DD-r²SCAN": -390, "r²SCAN": -383}}, "meV_per_%_of_strain_under_uniaxial_stress": {"[1 0 0]": {"HSE06": -19, "DD-r²SCAN": -15, "r²SCAN": -21}, "[1 1 0]": {"HSE06": -106, "DD-r²SCAN": -110, "r²SCAN": -116}, "[0 1 0]": {"HSE06": -197, "DD-r²SCAN": -211, "r²SCAN": -195}}}}, {"charge": -1, "net_spin_μB": 1, "structure_in_HSE06": {"point_group_within_0.04_Å": "m", "in_words": "One Hg has 4 N at 2.06 to 2.15 Å, and lies on a site of Si, which in the perfect crystal has 4 neighbours at a mean 1.73 Å. The host's other largest moves are N by 0.41 Å, N by 0.41 Å and N by 0.32 Å. The largest moments, in μB, are 0.40 on N and 0.18 on Hg.", "nearest_atoms_Å": ["Hg 0.00 0.00 0.00", "N -0.84 0.58 1.79", "N 0.47 -2.01 0.00", "N -0.84 0.58 -1.79", "N 2.02 0.75 0.00"]}, "Bader_charges_and_volumes_in_HSE06": "Hg +0.93 e and 17.3 Å³", "elastic_dipole_eV": {"HSE06": [22.9, 22.8, 28.4, 0.0, 0.0, -6.1], "DD-r²SCAN": [23.7, 23.7, 29.8, 0.0, 0.0, -6.7], "r²SCAN": [23.9, 23.0, 28.7, 0.0, 0.0, -5.4]}, "relaxation_volume_Å3": {"HSE06": 15.3, "DD-r²SCAN": 15.2, "r²SCAN": 15.8}, "relaxation_volume_with_the_Fermi_level_at_the_conduction_band_Å3": {"HSE06": 13.1, "DD-r²SCAN": 13.0, "r²SCAN": 13.5}, "slopes_of_the_formation_energy": {"meV_per_%_of_biaxial_strain": {"(0 0 1)": {"HSE06": -341, "DD-r²SCAN": -354, "r²SCAN": -356}}, "meV_per_%_of_strain_under_uniaxial_stress": {"[1 0 0]": {"HSE06": -99, "DD-r²SCAN": -101, "r²SCAN": -109}, "[1 1 0]": {"HSE06": -23, "DD-r²SCAN": -19, "r²SCAN": -34}, "[0 1 0]": {"HSE06": -173, "DD-r²SCAN": -185, "r²SCAN": -166}}}}, {"charge": -2, "net_spin_μB": 0, "structure_in_HSE06": {"point_group_within_0.1_Å": "m", "in_words": "One Hg has 4 N at 2.08 to 2.15 Å, and lies on a site of Si, which in the perfect crystal has 4 neighbours at a mean 1.73 Å. The host's other largest moves are N by 0.43 Å, N by 0.43 Å and N by 0.34 Å.", "nearest_atoms_Å": ["Hg 0.00 0.00 0.00", "N 0.90 0.49 -1.81", "N 0.91 0.49 1.81", "N -2.00 0.68 0.00", "N -0.38 -2.12 0.00"]}, "Bader_charges_and_volumes_in_HSE06": "Hg +0.85 e and 17.5 Å³", "elastic_dipole_eV": {"HSE06": [28.6, 23.8, 31.3, 0.0, 0.0, 4.7], "DD-r²SCAN": [29.6, 24.7, 32.7, 0.0, 0.0, 5.1], "r²SCAN": [28.9, 24.0, 31.4, 0.0, 0.0, 5.0]}, "relaxation_volume_Å3": {"HSE06": 17.4, "DD-r²SCAN": 17.2, "r²SCAN": 17.7}, "relaxation_volume_with_the_Fermi_level_at_the_conduction_band_Å3": {"HSE06": 12.9, "DD-r²SCAN": 12.7, "r²SCAN": 13.0}, "slopes_of_the_formation_energy": {"meV_per_%_of_biaxial_strain": {"(0 0 1)": {"HSE06": -396, "DD-r²SCAN": -412, "r²SCAN": -403}}, "meV_per_%_of_strain_under_uniaxial_stress": {"[1 0 0]": {"HSE06": -149, "DD-r²SCAN": -154, "r²SCAN": -151}, "[1 1 0]": {"HSE06": -156, "DD-r²SCAN": -164, "r²SCAN": -160}, "[0 1 0]": {"HSE06": -39, "DD-r²SCAN": -38, "r²SCAN": -38}}}}], "levels": [{"transition": "(0/-1)", "above_the_valence_band_eV": {"HSE06": 0.88, "DD-r²SCAN": 1.48, "r²SCAN": 0.43}, "growth_of_its_distance_from_the_valence_band_meV_per_GPa": {"HSE06": -3, "DD-r²SCAN": -5, "r²SCAN": 0}, "growth_of_its_distance_from_the_conduction_band_meV_per_GPa": {"HSE06": 17, "DD-r²SCAN": 19, "r²SCAN": 15}}, {"transition": "(-1/-2)", "above_the_valence_band_eV": {"HSE06": 1.56, "DD-r²SCAN": 2.11, "r²SCAN": 1.15}, "growth_of_its_distance_from_the_valence_band_meV_per_GPa": {"HSE06": 13, "DD-r²SCAN": 12, "r²SCAN": 11}, "growth_of_its_distance_from_the_conduction_band_meV_per_GPa": {"HSE06": 1, "DD-r²SCAN": 2, "r²SCAN": 3}}], "agreement_of_the_methods": "Each of the defect's volumes and slopes has 3 methods. Of the 20 that aren't close to zero, they agree on every sign, and their range is a median 5% of the largest size. They agree on the order of the charges' volumes. With r²SCAN in a supercell of 336 sites with its own shape and k-point, the relaxation volume of the charge 0 is 15.9 Å³ against 15.9, which differs by 0% of the host's volume per atom. Its dipole's components change by up to 0.2 eV and its principal values by 0.1, of at most 31.5. With r²SCAN in a supercell of 336 sites with its own shape and k-point, the relaxation volume of the charge -1 is 15.8 Å³ against 15.8, which differs by 1% of the host's volume per atom. Its dipole's components change by up to 0.4 eV and its principal values by 0.5, of at most 28.9. With r²SCAN in a supercell of 336 sites with its own shape and k-point, the relaxation volume of the charge -2 is 17.7 Å³ against 17.7, which differs by 1% of the host's volume per atom. Its dipole's components change by up to 0.4 eV and its principal values by 0.3, of at most 32.0.", "series_in_HSE06": {"hydrostatic_pressure": {"volume_change_%": [-1.5, 0.0, 1.5], "pressure_GPa": [3.96, 0.0, -3.74], "band_gap_eV": [5.837, 5.784, 5.731], "charge_0": {"change_in_formation_energy_meV": [382, 0, -381], "mean_distance_from_Hg_to_its_4_nearest_N_Å": [2.081, 2.092, 2.104]}, "charge_-1": {"change_in_formation_energy_meV": [368, 0, -366], "mean_distance_from_Hg_to_its_4_nearest_N_Å": [2.077, 2.087, 2.097]}, "charge_-2": {"change_in_formation_energy_meV": [417, 0, -414], "mean_distance_from_Hg_to_its_4_nearest_N_Å": [2.098, 2.107, 2.117]}, "(0/-1)_above_the_valence_band_eV": [0.872, 0.885, 0.899], "(-1/-2)_above_the_valence_band_eV": [1.609, 1.56, 1.512]}, "biaxial_strain_on_(0 0 1)": {"strain_%": [-2.0, -1.0, 0.0, 1.0, 2.0], "stress_GPa": [-12.24, -6.02, 0.0, 5.8, 11.34], "volume_change_per_unit_strain": 1.59, "band_gap_eV": [5.433, 5.61, 5.784, 5.918, 5.763], "rise_of_the_valence_top_beyond_its_mean_slope_meV": [2, 1, 0, 1, 4], "charge_0": {"change_in_formation_energy_meV": [703, 363, 0, -383, -785], "mean_distance_from_Hg_to_its_4_nearest_N_Å": [2.072, 2.082, 2.092, 2.104, 2.115]}, "charge_-1": {"change_in_formation_energy_meV": [646, 332, 0, -348, -833], "mean_distance_from_Hg_to_its_4_nearest_N_Å": [2.07, 2.078, 2.087, 2.097, 2.134]}, "charge_-2": {"change_in_formation_energy_meV": [758, 388, 0, -403, -824], "mean_distance_from_Hg_to_its_4_nearest_N_Å": [2.091, 2.098, 2.107, 2.116, 2.126]}, "(0/-1)_above_the_valence_band_eV": [0.828, 0.854, 0.885, 0.92, 0.837], "(-1/-2)_above_the_valence_band_eV": [1.672, 1.616, 1.56, 1.504, 1.57]}, "uniaxial_stress_along_[1 0 0]_unless_another_is_named": {"strain_%": [-1.0, 0.0, 1.0], "stress_GPa": [-3.38, 0.0, 3.43], "volume_change_per_unit_strain": 0.46, "band_gap_eV": [5.732, 5.784, 5.831], "charge_0": {"direction": ["[1 0 0]", null, "[0 1 0]"], "change_in_formation_energy_meV": [10, 0, -200], "mean_distance_from_Hg_to_its_4_nearest_N_Å": [2.093, 2.092, 2.098]}, "charge_-1": {"direction": ["[1 1 0]", null, "[0 1 0]"], "change_in_formation_energy_meV": [7, 0, -179], "mean_distance_from_Hg_to_its_4_nearest_N_Å": [2.088, 2.087, 2.093]}, "charge_-2": {"direction": ["[0 1 0]", null, "[1 1 0]"], "change_in_formation_energy_meV": [23, 0, -162], "mean_distance_from_Hg_to_its_4_nearest_N_Å": [2.108, 2.107, 2.112]}, "(0/-1)_above_the_valence_band_eV": [0.882, 0.885, 0.906], "(-1/-2)_above_the_valence_band_eV": [1.576, 1.56, 1.577]}}, "run_times": ["HSE06 relaxation and search for lower states of the perfect supercell, in the DFT code (168 atoms): 25 s on one H200.", "HSE06 relaxation and search for lower states, in the DFT code, 3 runs (168 atoms): 2,297 to 3,373 s each on 8 vCPUs (AMD EPYC 9755).", "HSE06 relaxations and searches for lower states under strain of the perfect supercell, in the DFT code, 4 runs (168 atoms): 36 to 72 s each on one H200.", "HSE06 relaxations and searches for lower states under strain, in the DFT code, 3 runs (168 atoms): 6,808 to 20,741 s each on 8 vCPUs (AMD EPYC, Intel Xeon).", "HSE06 relaxations and searches for lower states under strain of the perfect supercell, in the DFT code (168 atoms): 38 s on one H100.", "HSE06 relaxation and search for lower states, in the DFT code (168 atoms): 43 s on one H100.", "DD-r²SCAN relaxation and search for lower states of the perfect supercell, in the DFT code (168 atoms): 33 s on one H100.", "DD-r²SCAN relaxation and search for lower states, in the DFT code, 3 runs (168 atoms): 38 to 54 s each on one H100.", "r²SCAN relaxation and search for lower states of the perfect supercell, in the DFT code (168 atoms): 95 s on 8 vCPUs (AMD EPYC).", "r²SCAN relaxation and search for lower states, in the DFT code, 3 runs (168 atoms): 204 to 479 s each on 8 vCPUs (AMD EPYC, Intel Xeon).", "r²SCAN relaxation and search for lower states of the perfect supercell, in the DFT code (336 atoms): 179 s on 16 vCPUs (AMD EPYC).", "r²SCAN relaxation and search for lower states, in the DFT code, 3 runs (336 atoms): 557 to 1,810 s each on 16 vCPUs (Intel Xeon)."]}